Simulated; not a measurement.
{"title": "Mg dissolved in TaB₂", "series": ["Guests in TaB₂, between the sites", "Guests in TaB₂, on the Ta site", "Mg in conducting borides, oxides and phosphides, between the sites", "Mg in conducting borides, oxides and phosphides, on a metal's site"], "method": "Plane-wave PAW DFT in our DFT code, in a neutral periodic cell of the ideal crystal, of fixed size, at 0 K, with no zero-point energy or spin–orbit coupling. The learned potentials PET-MAD-S 1.6 and PET-OMat-S 1.0 proposed starting structures, and give none of the values. r²SCAN relaxed them with quicker settings: a 2×2×2 k-mesh, a smearing of 0.2 eV, coarser grids, larger cores for a host's late metals, and plane waves that fade out around 390 eV. r²SCAN's energies are single points at those structures, on a 6×6×5 mesh (interpolated from a coarser one) with that cutoff at 390 eV and a search for lower electronic and magnetic states, and are extrapolated from a smearing of 0.1 eV to none. PBEsol, RPBE and optB86b-vdW gave single points on the coarse mesh, with spin only where r²SCAN has moments and with those structures stretched to each one's own lattice, and take r²SCAN's correction for the mesh. Tantalum has 13 valence electrons.", "definitions": "A solution energy is that of putting one guest atom in the crystal, and is positive where that costs energy. The guest comes from hexagonal close-packed Mg. A removed host atom joins its own pure element (body-centred cubic Ta; α-rhombohedral B), so energies for different sites aren't for one equilibrium. A relaxation volume is by how much the defect would swell the crystal at a fixed shape (which the bulk modulus also assumes), from the cell's pressure. The strain energy is roughly what that swelling would take off the solution energy, and hasn't been taken off.", "known_errors": "These solution energies haven't been checked against measurements. In tests, a final mesh 1.6 times as dense moved 9 solution energies by 0.03 eV on average (0.9% of their size, and 0.06 eV at most). Cells of twice the size moved 15 solution energies by 0.05 eV on average (1.4% of their size, and 0.19 eV at most). VASP in our DFT code's place moved 9 solution energies by 0.01 eV on average (0.3% of their size, and 0.03 eV at most).", "host": {"name": "TaB₂", "structure": "AlB₂ type", "space_group": "P6/mmm (191)", "r²SCAN lattice constants, Å": [3.09, 3.09, 3.304], "r²SCAN bulk modulus, GPa": 315, "supercell": "192 sites, at least 12.36 Å from their images", "formation energy, eV per atom": {"r²SCAN": -0.68, "PBEsol": -0.71, "RPBE": -0.63, "optB86b-vdW": -0.66}, "r²SCAN mean Bader charges, e": {"Ta": 1.53, "B": -0.76}}, "sites": {"on the Ta site": {"solution energy, eV": {"against pure Ta": {"r²SCAN": 0.28, "PBEsol": 0.63, "RPBE": 0.43, "optB86b-vdW": 0.38}}, "agreement": "r²SCAN, PBEsol, RPBE and optB86b-vdW put it from 0.28 to 0.63 eV, a spread of 125% of r²SCAN's value.", "in r²SCAN": {"guest's nearest atoms' distances, Å": {"B": [2.42, 2.42, 2.42, 2.42, 2.42, 2.42, 2.42, 2.42, 2.42, 2.42, 2.42, 2.42], "Ta": [3.09, 3.09, 3.09, 3.09, 3.09, 3.09]}, "guest's Bader charge, e": 1.7, "guest's Bader volume, Å³": 4.4, "guest's moment, μB": 0.0, "relaxation volume, Å³": -0.4, "those distances in the perfect crystal, Å": {"B": [2.43, 2.43, 2.43, 2.43, 2.43, 2.43, 2.43, 2.43, 2.43, 2.43, 2.43, 2.43], "Ta": [3.09, 3.09, 3.09, 3.09, 3.09, 3.09]}, "guest's distance from the site, Å": 0.0, "largest move of a host atom, Å": 0.03, "strain energy of the fixed cell, eV": 0.0, "atoms around the guest (x y z from it, Å)": "B 0.00 -1.77 -1.64; B 0.00 1.77 -1.64; B 0.00 -1.77 1.64; B -1.53 0.89 -1.64; B -1.53 -0.89 -1.64; B 1.54 -0.89 -1.64; B 0.00 1.77 1.64; B 1.54 -0.89 1.64; B 1.54 0.89 1.64; B -1.54 -0.89 1.64; B 1.54 0.89 -1.64; B -1.54 0.89 1.64; Ta -3.09 0.00 0.00; Ta 3.09 0.00 0.00; Ta -1.55 -2.68 0.00; Ta 1.55 -2.68 0.00; Ta -1.55 2.68 0.00; Ta 1.55 2.68 0.00; Ta 0.00 0.00 -3.33; Ta 0.00 0.00 3.33"}}, "added, as an interstitial": {"solution energy, eV": {"r²SCAN": 9.7, "PBEsol": 9.93, "RPBE": 9.39, "optB86b-vdW": 9.46}, "agreement": "r²SCAN, PBEsol, RPBE and optB86b-vdW put it from 9.39 to 9.93 eV, a spread of 6% of r²SCAN's value.", "in r²SCAN": {"form": "The guest is on a site of B, 0.09 Å from its centre. Empty or shared site: B (1.7 Å from the guest). An atom of B (2.0 Å from the guest) lies off the sites, 1.58 Å from an atom of B. An atom of B (2.0 Å from the guest) lies off the sites, 1.58 Å from an atom of B.", "guest's nearest atoms' distances, Å": {"B": [2.03, 2.03, 2.03, 2.03], "Ta": [2.61, 2.61, 2.63, 2.63, 2.63, 2.63]}, "guest's Bader charge, e": 1.54, "guest's Bader volume, Å³": 4.0, "guest's moment, μB": 0.0, "relaxation volume, Å³": 23.6, "atoms around the guest (x y z from it, Å)": "B 0.00 -1.87 -0.79; B 0.00 -1.87 0.79; B -1.71 1.09 0.00; B 1.71 1.09 0.00; Ta 0.00 1.96 -1.72; Ta 0.00 1.96 1.72; Ta -1.63 -0.81 -1.90; Ta 1.63 -0.81 -1.90; Ta 1.63 -0.81 1.90; Ta -1.63 -0.81 1.90; B -1.41 -2.53 0.00; B 1.41 -2.53 0.00; B -3.09 0.08 0.00; B 3.09 0.08 0.00; B -1.57 2.80 0.00; B 1.57 2.80 0.00; B 0.00 0.10 -3.34; B 0.00 0.10 3.34; B -3.02 -1.68 0.00; B 3.02 -1.68 0.00", "strain energy of the fixed cell, eV": 0.31}}}, "notes_on_the_results": {"doubts": ["In r²SCAN this ideal crystal would gain by forming vacancies at any chemical potentials, so a real one probably differs from it, and nothing is given for an equilibrium."]}, "run_times": ["r²SCAN relaxation of the perfect supercell, in our DFT code (192 atoms): 106 s on 16 vCPUs (AMD EPYC).", "r²SCAN single points at the full cutoff, on the fine mesh with a search for lower electronic states, and on the coarse mesh, in our DFT code (192 atoms): 793 s on 16 vCPUs (AMD EPYC).", "single points in PBEsol, RPBE, optB86b-vdW, in our DFT code (192 atoms): 202 s on 8 vCPUs (AMD EPYC).", "relaxations of a reference crystal or molecule in each functional, in our DFT code, 8 runs (1 to 36 atoms): 5 to 49 s each on 8 vCPUs (AMD EPYC).", "a search for single sites' forms with the learned potential PET-OMat-S 1.0, which only proposes structures (192 atoms): 88 s on 4 vCPUs (AMD EPYC).", "r²SCAN relaxations of one site, in our DFT code (192 atoms): 150 s on 8 vCPUs (AMD EPYC 9755).", "r²SCAN single points at the full cutoff, on the fine mesh with a search for lower electronic states, and on the coarse mesh, in our DFT code, 6 runs (192 to 193 atoms): 31 to 47 s each on one H100.", "single points in PBEsol, RPBE, optB86b-vdW, in our DFT code, 2 runs (192 to 193 atoms): 14 to 37 s each on one H100.", "a search for forms and paths with the learned potential PET-OMat-S 1.0, which only proposes structures (193 atoms): 3,420 s on 8 vCPUs (AMD EPYC).", "a stretch of the search for the lowest path, which is many r²SCAN relaxations and elastic bands, in our DFT code (193 atoms): 968 s on one H100."]}